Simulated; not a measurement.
{"series": "Crystals of B and W", "what_changes": "the composition, and with it the structure", "about": "These values are gathered from the members' own records, and the series may have further members that aren't given here. A pair of members is compared in the methods that have both. The methods disagree on it if two put it in opposite orders, each by more than any stated margin, and it's otherwise too close to tell if one is within that margin. Signs are counted likewise. A percentage is null where the mean size is within the margin. Agreement between methods doesn't show that they're right.", "quantities": [{"quantity": "the static energy of formation from the elements, in eV an atom", "methods_and_checks": ["Plane-wave PAW DFT, with no Hubbard U or spin–orbit coupling. rev-vdW-DF2 made the structures, and the other functionals are single points on those. Each energy had a search for lower electronic states, and is extrapolated to no smearing. optB88-vdW is close kin to rev-vdW-DF2, so their agreement shows little, and RPBE has no dispersion, which leaves layered and molecular crystals strained or unbound. B is counted from α-boron. This sort of solid hasn't been checked against measurements here."], "members": [{"member": "WB4 in P6_3/mmc (194)", "rev-vdW-DF2": -0.239, "r²SCAN+rVV10": -0.247, "optB88-vdW": -0.213, "RPBE": -0.233}, {"member": "WB2 in P6_3/mmc (194)", "rev-vdW-DF2": -0.335, "r²SCAN+rVV10": -0.34, "optB88-vdW": -0.296, "RPBE": -0.326}, {"member": "WB in I4_1/amd (141)", "rev-vdW-DF2": -0.363, "r²SCAN+rVV10": -0.389, "optB88-vdW": -0.306, "RPBE": -0.362}, {"member": "W2B in I4/mcm (140)", "rev-vdW-DF2": -0.259, "r²SCAN+rVV10": -0.274, "optB88-vdW": -0.22, "RPBE": -0.261}], "agreement": {"margin": 0.01, "all methods": {"on_each_member's_sign": {"agree": 4, "disagree": 0}, "on_each_pair's_order": {"agree": 4, "disagree": 0, "too_close_to_tell": 2}}, "r²SCAN+rVV10 against rev-vdW-DF2": {"on_each_member's_sign": {"agree": 4, "disagree": 0}, "on_each_pair's_order": {"agree": 6, "disagree": 0}, "mean_difference": -0.0135, "mean_absolute_difference_as_percent_of_the_mean_size": 4.5, "mean_absolute_difference_in_changes_between_members_as_percent_of_their_mean_size": 15.6}, "optB88-vdW against rev-vdW-DF2": {"on_each_member's_sign": {"agree": 4, "disagree": 0}, "on_each_pair's_order": {"agree": 4, "disagree": 0, "too_close_to_tell": 2}, "mean_difference": 0.0403, "mean_absolute_difference_as_percent_of_the_mean_size": 13.5, "mean_absolute_difference_in_changes_between_members_as_percent_of_their_mean_size": 20.8}, "RPBE against rev-vdW-DF2": {"on_each_member's_sign": {"agree": 4, "disagree": 0}, "on_each_pair's_order": {"agree": 6, "disagree": 0}, "mean_difference": 0.0035, "mean_absolute_difference_as_percent_of_the_mean_size": 1.5, "mean_absolute_difference_in_changes_between_members_as_percent_of_their_mean_size": 8.5}}}]}